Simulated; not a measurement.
{"material": "P-3m1 ZrTe₂(0001) on Pm-3m Ca₃BiN(110)", "family": "metals on semiconductors and insulators", "design": {"substrate": "Ca3BiN", "film": "ZrTe2", "fit": 1}, "method": "One abrupt interface between two stoichiometric slabs in vacuum, at 0 K, with the film strained to the substrate. Indices are on the axes of each space group's standard setting. Each crystal was relaxed beforehand in r²SCAN+rVV10 in VASP. The learned potential PET-MAD ranked its faces and endings, and with D3 chose the arrangement, and but for magnetic metals and some other magnets set the film's thinning and inner displacements and each slab's far face, which DFT holds as they are. r²SCAN+rVV10 in our DFT code (PAW, 480 eV, dipole correction) relaxed up to 6 Å on each side of the interface, and the same atoms of each slab alone, for up to three pairs of endings. The values are those of the pair with the highest work of separation less the cost of its two cuts, which is the potential's less what the bare slabs gain in DFT. Band edges are those of the unstrained bulk crystals in HSE06, plus any spin–orbit shift, lined up by the atoms' potentials in each slab's middle, and followed to the interface along any field there. The spin–orbit shifts of Ca₃BiN are HSE06's own, on that build. They're how far the whole zone's edges move, against the mean potential, when the coupling is turned on.", "check_against_measurements": {"summary": "The barriers were compared with published measurements on 249 pairs, whatever face was measured and with a pair's two barriers related by its measured gap, and were 0.45 eV off for electrons and 0.53 for holes (root mean square), with the largest misses on wide gaps. Their differences between two substrates under one metal beat predicting none, though for electrons only narrowly without the gaps of over 5 eV, but those between two metals on one substrate didn't: they were 0.44 eV off against 0.38, though 70% of those measured at 0.2 eV or more had the right sign. The works were compared with those of 62 pairs, mostly from liquid drops on ceramics or glass and then raised by 28% (the median by which the solid metals' calculated surface energies exceed their liquids' measured surface tensions), and were 0.76 J/m² too high on average, most of all on nitrides, SiC and diamond, and their differences were worse than predicting none (1.04 against 0.54 J/m²). The dipole is unchecked. Where two metals' barriers were calculated to differ by 0.65 eV or more, the measured difference was typically a third of that, so a ranking of metals is the calculation's, and may not hold in real contacts. The 25 electron barriers that were calculated at 0.6 eV or less, with 1.5 eV or more for holes, were 0.5 eV too low on average. About a fifth of the library was added after this comparison: most of its magnets, ordered alloys and semimetals, every crystal of over 24 atoms, and those with Pr, Nd or a noble gas. Eleven electron barriers with those metals, seven of them Cr's, were then 0.77 eV off, or 0.43 without Cr on BN, which was 2.2 eV too low. Three more were stopped unfinished.", "properties": {"electron barrier": {"bar": "missed, with an error in a change of substrate of 0.63 eV, against a bar of 0.40 and 1.31 for predicting no change", "least_change_taken_as_resolved": "0.65 eV"}, "hole barrier": {"bar": "missed, with an error in a change of substrate of 0.80 eV, against a bar of 0.40 and 1.71 for predicting no change", "least_change_taken_as_resolved": "0.8 eV"}}, "failed": {"a barrier's change between two metals on one substrate": "an error of 0.44 eV, against a bar of 0.40 and 0.38 for predicting no change", "work of separation": "an error in a change of 1.04 J/m², against a bar of 0.45 and 0.54 for predicting no change"}}, "known_limit": "Against measurements of liquid metals on crystals with a gap, this method's works of separation did worse than predicting no change. They are those of ideal, clean faces, and can be many times the measured ones, above all on diamond, SiC and nitrides.", "warnings": ["Nothing tests how far the two crystals would react in time, or whether this interface could be grown. Other faces, endings or oxygen contents can give very different values."], "caution": "Some of these results are doubtful; see the notes after them.", "substrate": {"formula": "Ca3BiN", "space_group": "Pm-3m", "lattice_lengths_A": [4.877, 4.877, 4.877], "face": "(110)", "cells_in_the_ending": 1, "outer_planes_before_relaxing": "Ca, CaBiN at 1.7 Å (the cut goes through a plane of Ca₂, and leaves it partly filled, with Ca)", "on_the_relaxed_bare_face": "each element's outermost atom lies at a depth of 0.0 Å for Ca, 1.3 Å for Bi and 1.4 Å for N", "hse06_gap_eV": 0.6, "r2scan_rvv10_gap_without_spin_orbit_coupling_eV": 0.7, "spin_orbit_coupling_included": true, "bare_ionisation_energy_eV": 1.74, "bare_electron_affinity_eV": 1.14}, "film": {"formula": "ZrTe2", "space_group": "P-3m1", "lattice_lengths_A": [3.989, 3.989, 6.779], "face": "(0001)", "cells_in_the_ending": 1, "outer_planes_before_relaxing": "Te, Zr at 1.8 Å", "on_the_relaxed_bare_face": "each element's outermost atom lies at a depth of 0.0 Å for Te and 1.8 Å for Zr", "note": "The lattice lengths are the unstrained crystal's, and the bare levels the strained film's.", "bare_work_function_eV": 4.97}, "fit": "10 cells of ZrTe₂(0001) on 4 of Ca₃BiN(110), with [1-100] along [1-10], in 134.5 Å² and 200 atoms; the film is strained by −0.2% and −2.2% in the plane and +1.1% along its normal", "values": {"electron_barrier_eV": null, "hole_barrier_eV": null, "work_of_separation_J_per_m2": 0.82, "shortest_distance_across_A": 3.07, "interface_dipole_eV": null}, "standard_errors": {"electron_barrier_eV": null, "hole_barrier_eV": null, "interface_dipole_eV": null}, "definitions": {"electron_barrier_eV": "The substrate's conduction edge less the Fermi level.", "hole_barrier_eV": "The Fermi level less the substrate's valence edge.", "work_of_separation_J_per_m2": "The energy to part the interface into two relaxed slabs, with the film still strained.", "shortest_distance_across_A": "The shortest distance between an atom of the substrate and one of the film.", "interface_dipole_eV": "How far joining raises the film's levels against the substrate's, from where a common vacuum level puts them.", "standard_errors": "Rough allowances for tied endings, a field in a slab, charge in r²SCAN's bands or a semimetal's gap on the k-mesh. They aren't statistical, and leave out the method's own error."}, "search": ["the learned potential PET-MAD, with D3's dispersion, relaxed 32 placings, and has a work of separation of 0.97 J/m² for this one", "Ca₃BiN ends, before relaxing and in one cell of its face, in Ca, CaBiN at 1.7 Å (the cut goes through a plane of Ca₂, and leaves it partly filled, with Ca)", "ZrTe₂ ends, before relaxing and in one cell of its face, in Te, Zr at 1.8 Å"], "other_endings": [], "bonding": "shortest distance across 3.07 Å (Te–Ca, the film's atom first); contacts within 1.17 times their covalent radii and 0.7 Å of both atoms' shortest: Te–Ca 9.7 per nm² at 3.07–3.62 Å", "structure": {"cell_A": [[0.0, 6.897, 0.0], [-19.508, 0.0, 0.0], [0.0, 0.0, 50.4]], "symbols": "Ca Ca Bi N Ca Ca Ca Bi N Ca Ca Ca Bi N Ca Ca Ca Bi N Ca Ca Ca Bi N Ca Ca Ca Bi N Ca Ca Ca Bi N Ca Ca Ca Bi N Ca Ca Ca Bi N Ca Ca Ca Bi N Ca Ca Ca Bi N Ca Ca Ca Bi N Ca Ca Ca Bi N Ca Ca Ca Bi N Ca Ca Ca Bi N Ca Ca Ca Bi N Ca Ca Ca Bi N Ca Ca Ca Bi N Ca Ca Ca Bi N Ca Ca Ca Bi N Ca Ca Ca Bi N Ca Ca Ca Bi N Ca Ca Ca Bi N Ca Ca Ca Bi N Ca Ca Ca Bi N Ca Ca Ca Bi N Ca Ca Ca Bi N Ca Ca Ca Bi N Ca Te Zr Te Te Zr Te Te Zr Te Te Zr Te Te Zr Te Te Zr Te Te Zr Te Te Zr Te Te Zr Te Te Zr Te Te Zr Te Te Zr Te Te Zr Te Te Zr Te Te Zr Te Te Zr Te Te Zr Te Te Zr Te Te Zr Te Te Zr Te", "substrate_atoms": 140, "positions_from_the_learned_potential_A": [[-12.2, 5.34, 7.12], [-14.63, 3.28, 8.44], [-14.63, 6.81, 8.48], [-12.2, 3.6, 8.48], [-12.19, 1.62, 10.01], [-12.19, 5.09, 10.31], [-14.63, 0.01, 11.9], [-14.63, 3.4, 11.91], [-12.19, 0.01, 11.91], [-12.19, 5.17, 13.6], [-12.19, 1.72, 13.6], [-14.63, 3.45, 15.33], [-14.63, 0.0, 15.33], [-12.19, 3.45, 15.33], [-12.19, 1.72, 17.05], [-12.19, 5.17, 17.05], [-14.63, 0.0, 18.78], [-14.63, 3.45, 18.78], [-12.19, 0.0, 18.78], [-12.19, 5.17, 20.5], [-12.19, 1.72, 20.5], [-14.63, 3.45, 22.23], [-14.63, 0.0, 22.23], [-12.19, 3.45, 22.23], [-12.19, 1.72, 23.95], [-12.19, 5.17, 23.95], [-14.63, 0.02, 25.67], [-14.64, 3.41, 25.6], [-12.2, 6.89, 25.58], [-12.19, 5.07, 27.27], [-12.19, 1.63, 27.55], [-14.58, 3.23, 29.36], [-14.58, 6.79, 28.95], [-12.18, 3.54, 29.01], [-12.1, 5.27, 30.52], [-7.32, 5.34, 7.12], [-9.75, 3.28, 8.44], [-9.76, 6.81, 8.48], [-7.32, 3.6, 8.48], [-7.31, 1.62, 10.01], [-7.31, 5.09, 10.31], [-9.75, 0.01, 11.9], [-9.76, 3.4, 11.91], [-7.32, 0.01, 11.91], [-7.32, 5.17, 13.6], [-7.32, 1.72, 13.6], [-9.75, 3.45, 15.33], [-9.75, 0.0, 15.33], [-7.32, 3.45, 15.33], [-7.32, 1.72, 17.05], [-7.32, 5.17, 17.05], [-9.75, 0.0, 18.78], [-9.75, 3.45, 18.78], [-7.32, 0.0, 18.78], [-7.32, 5.17, 20.5], [-7.32, 1.72, 20.5], [-9.75, 3.45, 22.23], [-9.75, 0.0, 22.23], [-7.32, 3.45, 22.23], [-7.32, 1.72, 23.95], [-7.32, 5.17, 23.95], [-9.75, 0.01, 25.66], [-9.76, 3.4, 25.59], [-7.32, 6.9, 25.58], [-7.32, 5.07, 27.27], [-7.32, 1.63, 27.55], [-9.76, 3.18, 29.27], [-9.76, 6.77, 28.92], [-7.34, 3.55, 29.02], [-7.43, 5.27, 30.52], [-2.44, 5.34, 7.12], [-4.88, 3.28, 8.44], [-4.88, 6.81, 8.48], [-2.44, 3.6, 8.48], [-2.44, 1.62, 10.01], [-2.44, 5.09, 10.31], [-4.88, 0.01, 11.9], [-4.88, 3.4, 11.91], [-2.44, 0.01, 11.91], [-2.44, 5.17, 13.6], [-2.44, 1.72, 13.6], [-4.88, 3.45, 15.33], [-4.88, 0.0, 15.33], [-2.44, 3.45, 15.33], [-2.44, 1.72, 17.05], [-2.44, 5.17, 17.05], [-4.88, 0.0, 18.78], [-4.88, 3.45, 18.78], [-2.44, 0.0, 18.78], [-2.44, 5.17, 20.5], [-2.44, 1.72, 20.5], [-4.88, 3.45, 22.23], [-4.88, 0.0, 22.23], [-2.44, 3.45, 22.23], [-2.44, 1.72, 23.95], [-2.44, 5.17, 23.95], [-4.88, 0.02, 25.67], [-4.88, 3.41, 25.6], [-2.44, 0.01, 25.6], [-2.46, 5.1, 27.29], [-2.45, 1.68, 27.6], [-4.92, 3.23, 29.38], [-4.94, 6.8, 28.96], [-2.47, 3.62, 29.08], [-2.52, 5.44, 30.51], [-17.07, 5.34, 7.12], [-19.51, 3.28, 8.44], [-0.0, 6.81, 8.48], [-17.07, 3.6, 8.48], [-17.07, 1.62, 10.01], [-17.07, 5.09, 10.31], [-19.51, 0.01, 11.9], [-0.0, 3.4, 11.91], [-17.07, 0.01, 11.91], [-17.07, 5.17, 13.6], [-17.07, 1.72, 13.6], [0.0, 3.45, 15.33], [0.0, 0.0, 15.33], [-17.07, 3.45, 15.33], [-17.07, 1.72, 17.05], [-17.07, 5.17, 17.05], [0.0, 0.0, 18.78], [0.0, 3.45, 18.78], [-17.07, 0.0, 18.78], [-17.07, 5.17, 20.5], [-17.07, 1.72, 20.5], [0.0, 3.45, 22.23], [0.0, 0.0, 22.23], [-17.07, 3.45, 22.23], [-17.07, 1.72, 23.95], [-17.07, 5.17, 23.95], [-0.0, 0.03, 25.68], [-0.0, 3.42, 25.62], [-17.07, 0.01, 25.6], [-17.05, 5.1, 27.29], [-17.06, 1.68, 27.6], [-19.5, 3.3, 29.39], [-0.0, 6.82, 28.98], [-17.06, 3.62, 29.08], [-16.98, 5.43, 30.51], [-1.98, 6.3, 43.28], [-0.03, 5.13, 41.49], [-0.03, 0.53, 39.7], [-2.04, 6.21, 36.63], [-0.05, 5.12, 34.88], [-0.05, 0.42, 32.98], [-5.88, 6.3, 43.28], [-3.93, 5.13, 41.49], [-3.93, 0.53, 39.7], [-5.95, 6.25, 36.4], [-3.89, 5.12, 34.73], [-3.85, 0.49, 32.89], [-3.93, 2.85, 43.28], [-1.98, 1.68, 41.49], [-1.98, 3.98, 39.7], [-3.99, 2.8, 36.48], [-1.96, 1.55, 34.84], [-1.9, 3.82, 33.05], [-9.78, 6.3, 43.28], [-7.84, 5.13, 41.49], [-7.83, 0.53, 39.7], [-9.8, 6.28, 36.25], [-7.8, 5.16, 34.49], [-7.79, 0.61, 32.73], [-7.83, 2.85, 43.28], [-5.89, 1.68, 41.49], [-5.88, 3.98, 39.7], [-7.87, 2.87, 36.28], [-5.85, 1.63, 34.63], [-5.72, 3.92, 32.79], [-13.68, 6.3, 43.28], [-11.74, 5.13, 41.49], [-11.73, 0.53, 39.7], [-13.64, 6.26, 36.38], [-11.78, 5.16, 34.47], [-11.8, 0.61, 32.72], [-11.73, 2.85, 43.28], [-9.79, 1.68, 41.49], [-9.78, 3.98, 39.7], [-11.72, 2.87, 36.27], [-9.79, 1.68, 34.51], [-9.79, 3.99, 32.62], [-17.58, 6.3, 43.28], [-15.64, 5.13, 41.49], [-15.64, 0.53, 39.7], [-17.55, 6.21, 36.61], [-15.71, 5.12, 34.7], [-15.74, 0.5, 32.87], [-15.63, 2.85, 43.28], [-13.69, 1.68, 41.49], [-13.69, 3.98, 39.7], [-15.6, 2.81, 36.46], [-13.74, 1.63, 34.62], [-13.87, 3.93, 32.76], [-0.03, 2.85, 43.28], [-17.59, 1.68, 41.49], [-17.59, 3.98, 39.7], [-0.04, 2.78, 36.6], [-17.63, 1.56, 34.83], [-17.71, 3.83, 33.03]], "relaxed_positions_A": [[-12.2, 5.34, 7.12], [-14.63, 3.28, 8.44], [-14.63, 6.81, 8.48], [-12.2, 3.6, 8.48], [-12.19, 1.62, 10.01], [-12.19, 5.09, 10.31], [-14.63, 0.01, 11.9], [-14.63, 3.4, 11.91], [-12.19, 0.01, 11.91], [-12.19, 5.17, 13.6], [-12.19, 1.72, 13.6], [-14.63, 3.45, 15.33], [-14.63, 0.0, 15.33], [-12.19, 3.45, 15.33], [-12.19, 1.72, 17.05], [-12.19, 5.17, 17.05], [-14.63, 0.0, 18.78], [-14.63, 3.45, 18.78], [-12.19, 0.0, 18.78], [-12.19, 5.17, 20.5], [-12.19, 1.72, 20.5], [-14.63, 3.45, 22.23], [-14.63, 0.0, 22.23], [-12.19, 3.45, 22.23], [-12.19, 1.72, 23.95], [-12.19, 5.17, 23.95], [-14.63, 0.02, 25.66], [-14.63, 3.42, 25.63], [-12.19, 6.89, 25.61], [-12.19, 5.08, 27.28], [-12.19, 1.63, 27.55], [-14.6, 3.26, 29.32], [-14.57, 6.78, 28.98], [-12.17, 3.54, 29.01], [-12.1, 5.25, 30.53], [-7.32, 5.34, 7.12], [-9.75, 3.28, 8.44], [-9.76, 6.81, 8.48], [-7.32, 3.6, 8.48], [-7.31, 1.62, 10.01], [-7.31, 5.09, 10.31], [-9.75, 0.01, 11.9], [-9.76, 3.4, 11.91], [-7.32, 0.01, 11.91], [-7.32, 5.17, 13.6], [-7.32, 1.72, 13.6], [-9.75, 3.45, 15.33], [-9.75, 0.0, 15.33], [-7.32, 3.45, 15.33], [-7.32, 1.72, 17.05], [-7.32, 5.17, 17.05], [-9.75, 0.0, 18.78], [-9.75, 3.45, 18.78], [-7.32, 0.0, 18.78], [-7.32, 5.17, 20.5], [-7.32, 1.72, 20.5], [-9.75, 3.45, 22.23], [-9.75, 0.0, 22.23], [-7.32, 3.45, 22.23], [-7.32, 1.72, 23.95], [-7.32, 5.17, 23.95], [-9.75, 0.01, 25.65], [-9.75, 3.41, 25.62], [-7.32, 6.89, 25.61], [-7.32, 5.08, 27.28], [-7.32, 1.63, 27.55], [-9.76, 3.2, 29.25], [-9.76, 6.76, 28.94], [-7.34, 3.54, 29.01], [-7.42, 5.26, 30.54], [-2.44, 5.34, 7.12], [-4.88, 3.28, 8.44], [-4.88, 6.81, 8.48], [-2.44, 3.6, 8.48], [-2.44, 1.62, 10.01], [-2.44, 5.09, 10.31], [-4.88, 0.01, 11.9], [-4.88, 3.4, 11.91], [-2.44, 0.01, 11.91], [-2.44, 5.17, 13.6], [-2.44, 1.72, 13.6], [-4.88, 3.45, 15.33], [-4.88, 0.0, 15.33], [-2.44, 3.45, 15.33], [-2.44, 1.72, 17.05], [-2.44, 5.17, 17.05], [-4.88, 0.0, 18.78], [-4.88, 3.45, 18.78], [-2.44, 0.0, 18.78], [-2.44, 5.17, 20.5], [-2.44, 1.72, 20.5], [-4.88, 3.45, 22.23], [-4.88, 0.0, 22.23], [-2.44, 3.45, 22.23], [-2.44, 1.72, 23.95], [-2.44, 5.17, 23.95], [-4.88, 0.02, 25.67], [-4.87, 3.42, 25.64], [-2.44, 0.0, 25.63], [-2.45, 5.11, 27.3], [-2.45, 1.68, 27.6], [-4.91, 3.27, 29.33], [-4.94, 6.78, 28.98], [-2.46, 3.62, 29.08], [-2.5, 5.43, 30.54], [-17.07, 5.34, 7.12], [-19.51, 3.28, 8.44], [-0.0, 6.81, 8.48], [-17.07, 3.6, 8.48], [-17.07, 1.62, 10.01], [-17.07, 5.09, 10.31], [-19.51, 0.01, 11.9], [-0.0, 3.4, 11.91], [-17.07, 0.01, 11.91], [-17.07, 5.17, 13.6], [-17.07, 1.72, 13.6], [0.0, 3.45, 15.33], [0.0, 0.0, 15.33], [-17.07, 3.45, 15.33], [-17.07, 1.72, 17.05], [-17.07, 5.17, 17.05], [0.0, 0.0, 18.78], [0.0, 3.45, 18.78], [-17.07, 0.0, 18.78], [-17.07, 5.17, 20.5], [-17.07, 1.72, 20.5], [0.0, 3.45, 22.23], [0.0, 0.0, 22.23], [-17.07, 3.45, 22.23], [-17.07, 1.72, 23.95], [-17.07, 5.17, 23.95], [-0.0, 0.03, 25.68], [-0.0, 3.43, 25.65], [-17.07, 0.0, 25.63], [-17.06, 5.11, 27.3], [-17.06, 1.67, 27.59], [-19.5, 3.32, 29.35], [0.0, 6.81, 29.0], [-17.05, 3.62, 29.07], [-17.0, 5.42, 30.53], [-1.98, 6.29, 43.27], [-0.04, 5.12, 41.48], [-0.04, 0.52, 39.69], [-2.03, 6.2, 36.63], [-0.04, 5.07, 34.89], [-0.05, 0.38, 33.02], [-5.88, 6.29, 43.27], [-3.94, 5.12, 41.48], [-3.94, 0.52, 39.69], [-5.94, 6.25, 36.41], [-3.89, 5.08, 34.74], [-3.86, 0.45, 32.91], [-3.93, 2.84, 43.27], [-1.99, 1.67, 41.48], [-1.99, 3.97, 39.69], [-3.98, 2.8, 36.5], [-1.96, 1.54, 34.86], [-1.9, 3.79, 33.05], [-9.79, 6.29, 43.27], [-7.84, 5.12, 41.48], [-7.84, 0.52, 39.69], [-9.8, 6.28, 36.28], [-7.8, 5.13, 34.51], [-7.79, 0.57, 32.76], [-7.84, 2.84, 43.27], [-5.89, 1.67, 41.48], [-5.89, 3.97, 39.69], [-7.86, 2.87, 36.3], [-5.84, 1.6, 34.66], [-5.73, 3.88, 32.8], [-13.69, 6.29, 43.27], [-11.74, 5.12, 41.48], [-11.74, 0.52, 39.69], [-13.65, 6.25, 36.39], [-11.78, 5.14, 34.5], [-11.79, 0.58, 32.75], [-11.74, 2.84, 43.27], [-9.79, 1.67, 41.48], [-9.79, 3.97, 39.69], [-11.73, 2.87, 36.29], [-9.79, 1.65, 34.54], [-9.78, 3.96, 32.64], [-17.59, 6.29, 43.27], [-15.65, 5.12, 41.48], [-15.64, 0.52, 39.69], [-17.55, 6.2, 36.62], [-15.7, 5.08, 34.71], [-15.73, 0.46, 32.9], [-15.64, 2.84, 43.27], [-13.7, 1.67, 41.48], [-13.69, 3.97, 39.69], [-15.61, 2.8, 36.48], [-13.74, 1.61, 34.64], [-13.85, 3.89, 32.78], [-0.03, 2.84, 43.27], [-17.6, 1.67, 41.48], [-17.59, 3.97, 39.69], [-0.04, 2.76, 36.62], [-17.63, 1.54, 34.84], [-17.7, 3.79, 33.04]], "largest_force_eV_per_A": 0.037}, "notes_on_the_results": {"warnings": ["Ca₃BiN's bare levels, and so the dipole, are those of its partly filled plane, and may be far from a real surface's. So may the line-up, where the crystals hardly bond.", "The Fermi level has reached r²SCAN's own valence band, whose carriers hold it back, so the barriers are less sure. The edges are read just behind the relaxed atoms.", "ZrTe₂ has few states at its Fermi level, which its faces, strain or doping can therefore move, and it's calculated without spin–orbit coupling.", "The comparison with measurements had no search of the whole zone, and took every spin–orbit shift from r²SCAN, so it doesn't test how the edges of Ca₃BiN are found here."], "why_null": "Values of electron_barrier_eV, hole_barrier_eV and interface_dipole_eV that aren't known to be sound are left out."}, "run_times": ["structure search with the learned potential PET-MAD and D3 (200 atoms): 241 s on 16 vCPUs (AMD EPYC).", "r²SCAN+rVV10 potentials and edges of a bulk crystal in our DFT code (5 atoms): 5 s on 16 vCPUs (AMD EPYC).", "HSE06 band edges of a bulk crystal in our DFT code (5 atoms): 7 s on 16 vCPUs (AMD EPYC).", "r²SCAN+rVV10 relaxation of a slab in our DFT code, 3 runs (60 to 200 atoms): 58 to 1,946 s each on 16 vCPUs (Intel Xeon).", "r²SCAN+rVV10 single point of a slab in our DFT code, 2 runs (140 to 200 atoms): 185 to 625 s each on 60 vCPUs (AMD EPYC).", "r²SCAN+rVV10 single point of a slab in our DFT code (60 atoms): 102 s on 16 vCPUs (Intel Xeon).", "HSE06 band edges of Ca₃BiN, at listed points and over the zone, in our DFT code (5 atoms): 8 s on 16 vCPUs (AMD EPYC).", "HSE06 band edges of Ca₃BiN over the zone, without and with spin–orbit coupling, each started from r²SCAN, in our DFT code (5 atoms): 58 s on 16 vCPUs (Intel Xeon)."]}